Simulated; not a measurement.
{"formula": "YAt2Br", "space_group": "C2/m", "property": "Bader charges", "method": {"name": "r²SCAN+rVV10, with Bader's analysis of the density", "program": "our DFT code", "known_error": "In our tests on over 100 crystals, our DFT code's and VASP's mean charges of an element differed by 0.01 e in the median, and by about 0.3 e at most, in perchlorates, where our DFT code's match a calculation with all the electrons."}, "notes": ["A Bader charge is not an oxidation state: in a salt it's usually smaller, and in an alloy it also counts how the atoms share the space.", "Our own script averages the atoms' charges, and gives any maximum of the density on a bond between two like atoms of a non-metal or metalloid to those atoms.", "The values leave out spin–orbit coupling.", "The remaining notes are on the crystal's structure and ground state.", "Nearly all the compounds of At from which the hull is built are copies of like elements' compounds, so a missing competing phase is likelier than usual.", "Spin–orbit coupling, left out unless a result names it, is strong in At. In our r²SCAN tests it raised four astatides' formation energies by 0.2 eV per At atom, lowered KAtF₄'s by as much, and narrowed the astatides' gaps by up to 0.9 eV.", "The gap in r²SCAN+rVV10 is typically 20 to 30% too narrow, by our tests.", "With spin–orbit coupling a gap in r²SCAN+rVV10 is usually too narrow, so it needn't be nearer the real one than the gap without."], "structure": {"cell": {"a": 7.586, "b": 12.723, "c": 7.482, "beta": 108.75}, "sites": [["Y", "4g", 0, 0.1619, 0], ["At", "8j", 0.249, 0.3334, 0.2575], ["Br", "4i", 0.21, 0, 0.2249]], "relaxed_in": "r²SCAN+rVV10", "starting_structure": "a guess, made by putting other elements into another crystal's structure, with its cell estimated from like compounds, by learned potentials and a fit to DFT's volumes"}, "values": {"mean_charges_e": {"Y": 1.96, "At": -0.62, "Br": -0.72}, "mean_basin_volumes_Å3": {"Y": 15.9, "At": 54.8, "Br": 41.4}}, "ground_state": {"method": "r²SCAN+rVV10", "program": "our DFT code", "energy_above_hull_meV_per_atom": 15, "magnetic_order": "none"}, "notes_on_the_results": {"notes": ["The basins leave out 2% of the cell, where the density is under 0.001 electrons per bohr³."]}, "run_times": {"this_property": ["Our DFT code, r²SCAN+rVV10 single point with Bader charges (8 atoms, 5×5×5 k-mesh): 46 s on 4 vCPUs (Intel Xeon)."]}}